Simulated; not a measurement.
{"formula": "SrYGa3", "space_group": "Cmcm", "property": "plasma frequency and Fermi velocity", "method": {"name": "r²SCAN", "program": "The DFT code and BoltzTraP2 26.3.1", "known_error": "In our tests on 28 metals, its plasma frequencies missed the measured ones by 13% in the median and were mostly too high, most of all in the magnets Fe and FeSn, at 1.7 and 2.6 times the measured."}, "notes": ["BoltzTraP2 interpolated the bands from 1036 irreducible k-points. The sums over the Fermi surface are at 300 K, without spin–orbit coupling. The plasma frequency is Drude's, unscreened. All electrons are taken to have one mean free path λ, which isn't calculated. Correlations that make electrons heavier are left out."], "structure": {"cell": {"a": 4.275, "b": 27.294, "c": 4.232}, "sites": [["Sr", "4c", 0, 0.199, 0.25], ["Y", "4c", 0, 0.9346, 0.25], ["Ga", "4c", 0, 0.3418, 0.25], ["Ga", "4c", 0, 0.5222, 0.25], ["Ga", "4c", 0, 0.6104, 0.25]], "relaxed_in": "r²SCAN", "starting_structure": "a guess, made by putting other elements into a known structure and scaling its cell"}, "values": {"plasma_frequency_eV": 3.14, "rms_fermi_velocity_1e5_m_per_s": 4.75, "resistivity_times_mean_free_path_1e-16_ohm_m2": 25.3, "lowest_plasma_frequency_eV": 1.67, "highest_plasma_frequency_eV": 3.82, "resistivity_times_mean_free_path_along_best_axis_1e-16_ohm_m2": 17.8, "resistivity_times_mean_free_path_along_worst_axis_1e-16_ohm_m2": 80.3}, "ground_state": {"method": "r²SCAN", "program": "dft", "energy_above_hull_meV_per_atom": 32, "magnetic_order": "none"}, "notes_on_the_results": {"notes": ["The plasma frequency is 3.82 eV along c, 3.49 along a and 1.67 along b, with a root mean square of 3.14. On their own k-mesh, these sums have 0.41 states per eV and atom at the Fermi level.", "The resistivity times λ is 17.8 × 10⁻¹⁶ Ω m² along c, 20.0 along a and 80.3 along b, with a harmonic mean of 25.3."]}, "run_times": {"this_property": ["r²SCAN single point with band energies, 7 runs (10 atoms, 243 k-points): from 11 s (bands at 70 k-points) to 32 s (bands at 1,036 k-points) on 16 vCPUs, summing to 2.1 min.", "BoltzTraP2, band interpolation and Boltzmann transport, 4 runs (10 atoms): from 2 s (5 bands, 70 irreducible k-points) to 6 s (6 bands, 1,036 irreducible k-points) on 4 vCPUs (AMD EPYC), summing to 16 s.", "Together these used 35 vCPU-minutes."]}}